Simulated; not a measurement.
{"material": "Fm-3m Na₂S(110) on Pnma BaBr₂(100)", "family": "junctions of semiconductors and insulators", "design": {"substrate": "BaBr2", "film": "Na2S", "fit": 1}, "method": "One abrupt interface between two stoichiometric slabs in vacuum, at 0 K, with the film strained to the substrate. Indices are on the axes of each space group's standard setting. Each crystal was relaxed beforehand in r²SCAN+rVV10 in VASP. The learned potential PET-MAD ranked its faces and endings, and with D3 chose the arrangement, and but for magnetic metals and some other magnets set the film's thinning and inner displacements and each slab's far face, which DFT holds as they are. r²SCAN+rVV10 in our DFT code (PAW, 480 eV, dipole correction) relaxed up to 6 Å on each side of the interface, and the same atoms of each slab alone, for up to three pairs of endings. The values are those of the pair with the highest work of separation less the cost of its two cuts, which is the potential's less what the bare slabs gain in DFT. Band edges are those of the unstrained bulk crystals in HSE06, plus any spin–orbit shift from r²SCAN in VASP, lined up by the atoms' potentials in each slab's middle, and followed to the interface along any field there.", "check_against_measurements": {"summary": "The valence offsets were compared with published measurements on 103 pairs, whatever face was measured, and the conduction offsets on 40, many of them derived from measured gaps. They were 0.91 and 0.93 eV off (root mean square). Half of the valence offsets were within 0.38 eV, but 19 missed by over 1 eV, and the worst by 3.9 eV. Sorted afterwards, those with a face that is said to be made neutral by a partly filled plane, or with a warning of a field, did no better than predicting no change, and those with a gap of over 6 eV were about 1.2 eV off. The work and the dipole are unchecked. About a fifth of the library was added after this comparison: most of its magnets, ordered alloys and semimetals, every crystal of over 24 atoms, and those with Pr, Nd or a noble gas.", "properties": {"valence offset": {"bar": "missed, with a mean error in a change of 0.92 eV, against a bar of 0.35 and 1.76 for predicting no change", "least_change_taken_as_resolved": "0.95 eV"}, "conduction offset": {"bar": "missed, with a mean error in a change of 0.70 eV, against a bar of 0.35 and 1.42 for predicting no change", "least_change_taken_as_resolved": "0.95 eV"}}}, "known_limit": "Our DFT code often warns that a k-mesh, which is shifted off Γ, lacks the crystal's symmetry. For 107 bulk crystals with that warning, the HSE06 gaps were within 0.1 eV of VASP's. Its effect on the slabs is untested.", "warnings": ["Nothing tests how far the two crystals would react in time, or whether this interface could be grown. Other faces, endings or oxygen contents can give very different values."], "caution": "Some of these results are doubtful; see the notes after them.", "substrate": {"formula": "BaBr2", "space_group": "Pnma", "lattice_lengths_A": [8.241, 4.939, 9.924], "face": "(100)", "cells_in_the_ending": 1, "outer_planes_before_relaxing": "Br, Br at 1.4 Å, Ba₂ at 2.3 Å", "on_the_relaxed_bare_face": "each element's outermost atom lies at a depth of 0.0 Å for Br and 2.0 Å for Ba", "hse06_gap_eV": 5.19, "r2scan_rvv10_gap_without_spin_orbit_coupling_eV": 4.68, "spin_orbit_coupling_included": true, "bare_ionisation_energy_eV": 7.96, "bare_electron_affinity_eV": 2.77}, "film": {"formula": "Na2S", "space_group": "Fm-3m", "lattice_lengths_A": [6.476, 6.476, 6.476], "face": "(110)", "cells_in_the_ending": 1, "outer_planes_before_relaxing": "Na₂S, Na₂S at 2.3 Å", "on_the_relaxed_bare_face": "each element's outermost atom lies at a depth of 0.0 Å for Na and 0.1 Å for S", "note": "The lattice lengths are the unstrained crystal's, and the bare levels the strained film's.", "hse06_gap_eV": 3.59, "r2scan_rvv10_gap_without_spin_orbit_coupling_eV": 3.07, "spin_orbit_coupling_included": false, "bare_ionisation_energy_eV": 5.44, "bare_electron_affinity_eV": 1.85}, "fit": "5 cells of Na₂S(110) on 3 of BaBr₂(100), with [1-11] along [011], in 147.0 Å² and 210 atoms; the film is strained by +2.7% and −3.4% in the plane and +0.4% along its normal", "values": {"valence_offset_eV": 1.51, "conduction_offset_eV": -0.09, "work_of_separation_J_per_m2": 0.49, "shortest_distance_across_A": 2.64, "interface_dipole_eV": -1.01, "alignment": "between types I and II, as the two conduction edges are nearly level"}, "standard_errors": {"work_of_separation_J_per_m2": 0.02, "valence_offset_eV": 0.07, "conduction_offset_eV": 0.07, "interface_dipole_eV": 0.11, "shortest_distance_across_A": 0.04}, "definitions": {"valence_offset_eV": "The film's valence edge less the substrate's.", "conduction_offset_eV": "The film's conduction edge less the substrate's.", "work_of_separation_J_per_m2": "The energy to part the interface into two relaxed slabs, with the film still strained.", "shortest_distance_across_A": "The shortest distance between an atom of the substrate and one of the film.", "interface_dipole_eV": "How far joining raises the film's levels against the substrate's, from where a common vacuum level puts them.", "standard_errors": "Rough allowances for tied endings, a field in a slab, charge in r²SCAN's bands or a semimetal's gap on the k-mesh. They aren't statistical, and leave out the method's own error."}, "search": ["the learned potential PET-MAD, with D3's dispersion, relaxed 32 placings of 2 pairs of endings, and has a work of separation of 0.55 J/m² for this one", "BaBr₂ ends, before relaxing and in one cell of its face, in Br, Br at 1.4 Å, Ba₂ at 2.3 Å", "Na₂S ends, before relaxing and in one cell of its face, in Na₂S, Na₂S at 2.3 Å"], "other_endings": ["in the same DFT with BaBr₂ ending in Br, Br at 1.0 Å, Ba₂ at 1.8 Å, Br at 2.7 Å, which ranks 0.01 J/m² behind: valence offset +1.38 eV, conduction offset −0.23 eV, dipole −0.80 eV and work of separation 0.44 J/m², with a bare ionisation energy of 7.61 eV for BaBr₂ and Na–Br nearest across (its joined cell's furthest atom, of Br, moved 2.70 Å; less sure, for a rearranged joined cell and the start of a reaction or of mixing)", "another pair of endings ties with the first, in this ranking or in the potential's alone, so its values could have come first"], "bonding": "shortest distance across 2.64 Å (Na–Br, the film's atom first); contacts within 1.17 times their covalent radii and 0.7 Å of both atoms' shortest: Na–Br 7.5 per nm² at 2.64–3.24 Å, S–Ba 2.0 per nm² at 3.12–3.30 Å", "structure": {"cell_A": [[4.939, 9.924, 0.0], [-9.878, 9.924, 0.0], [0.0, 0.0, 51.84]], "symbols": "Br Br Ba Ba Br Br Br Br Ba Ba Br Br Br Br Ba Ba Br Br Br Br Ba Ba Br Br Br Br Ba Ba Br Br Br Br Ba Ba Br Br Br Br Ba Ba Br Br Br Br Ba Ba Br Br Br Br Ba Ba Br Br Br Br Ba Ba Br Br Br Br Ba Ba Br Br Br Br Ba Ba Br Br Br Br Ba Ba Br Br Br Br Ba Ba Br Br Br Br Ba Ba Br Br Na Na S Na Na S Na Na S Na Na S Na Na S Na Na S Na Na S Na Na S Na Na S Na Na S Na Na S Na Na S Na Na S Na Na S Na Na S Na Na S Na Na S Na Na S Na Na S Na Na S Na Na S Na Na S Na Na S Na Na S Na Na S Na Na S Na Na S Na Na S Na Na S Na Na S Na Na S Na Na S Na Na S Na Na S Na Na S Na Na S Na Na S Na Na S Na Na S Na Na S", "substrate_atoms": 90, "positions_from_the_learned_potential_A": [[-6.17, 6.53, 6.74], [-8.64, 9.69, 7.61], [-3.7, 16.36, 8.66], [-1.23, 11.02, 9.05], [-1.24, 14.13, 9.62], [-6.17, 8.26, 10.67], [-3.7, 11.61, 11.23], [-3.7, 15.59, 12.02], [-8.64, 8.75, 12.97], [-1.23, 13.71, 12.98], [-1.23, 10.62, 13.85], [-6.17, 6.66, 14.8], [-3.7, 13.19, 15.27], [-8.64, 9.23, 16.22], [-3.7, 16.06, 17.09], [-1.23, 11.1, 17.11], [-1.23, 14.19, 17.97], [-6.17, 8.23, 18.92], [-3.7, 11.62, 19.39], [-3.7, 15.58, 20.34], [-8.64, 8.75, 21.21], [-1.23, 13.71, 21.23], [-1.25, 10.63, 22.24], [-6.2, 6.53, 23.13], [-3.68, 13.31, 23.57], [-8.55, 9.02, 24.39], [-3.74, 15.94, 25.86], [-1.27, 11.07, 25.61], [-0.76, 14.09, 26.76], [-3.84, 12.04, 27.12], [-6.17, 16.46, 6.74], [1.24, 9.69, 7.61], [1.24, 6.43, 8.66], [-6.17, 11.02, 9.05], [-6.18, 14.13, 9.62], [3.71, 8.26, 10.67], [-8.64, 11.61, 11.23], [1.23, 5.66, 12.02], [1.23, 8.75, 12.97], [-6.17, 13.71, 12.98], [-6.17, 10.62, 13.85], [-6.17, 16.58, 14.8], [1.23, 3.27, 15.27], [1.23, 9.23, 16.22], [1.23, 6.14, 17.09], [-6.17, 11.1, 17.11], [-6.17, 14.19, 17.97], [3.7, 8.23, 18.92], [-8.64, 11.62, 19.39], [1.23, 5.65, 20.34], [1.23, 8.75, 21.21], [-6.17, 13.71, 21.23], [-6.16, 10.62, 21.98], [-6.17, 16.6, 22.92], [1.09, 3.27, 23.66], [1.24, 9.45, 24.62], [1.37, 6.29, 25.06], [-6.16, 11.37, 25.04], [-6.39, 14.31, 26.26], [-8.02, 10.52, 27.36], [-1.23, 6.53, 6.74], [-3.7, 9.69, 7.61], [-3.7, 6.43, 8.66], [3.71, 11.02, 9.05], [-1.24, 4.21, 9.62], [-1.23, 8.26, 10.67], [1.24, 11.61, 11.23], [-3.7, 5.66, 12.02], [-3.7, 8.75, 12.97], [-1.23, 3.78, 12.98], [3.7, 10.62, 13.85], [-1.23, 6.66, 14.8], [1.23, 13.19, 15.27], [-3.7, 9.23, 16.22], [-3.7, 6.14, 17.09], [3.7, 11.1, 17.11], [-1.23, 4.27, 17.97], [-1.23, 8.23, 18.92], [1.23, 11.62, 19.39], [-3.7, 5.65, 20.34], [-3.7, 8.75, 21.21], [-1.23, 3.78, 21.23], [3.71, 10.62, 22.22], [-1.24, 6.72, 23.01], [1.39, 13.21, 23.69], [-3.75, 9.22, 24.61], [-3.77, 6.12, 25.15], [-0.98, 1.14, 25.77], [-1.19, 5.63, 26.87], [3.51, 8.05, 26.95], [-6.92, 12.26, 45.1], [-5.55, 9.53, 45.1], [-8.21, 9.9, 45.04], [-7.49, 8.44, 42.82], [-8.94, 11.37, 42.82], [-4.76, 7.92, 42.92], [-6.99, 12.4, 40.55], [-5.49, 9.39, 40.55], [-8.22, 9.9, 40.55], [-7.49, 8.43, 38.25], [-8.95, 11.38, 38.25], [-4.76, 7.92, 38.25], [-6.99, 12.4, 35.95], [-5.49, 9.39, 35.96], [-8.22, 9.9, 35.96], [-7.49, 8.43, 33.66], [-8.95, 11.38, 33.66], [-4.76, 7.92, 33.66], [-6.92, 12.37, 31.5], [-5.48, 9.36, 31.36], [-8.22, 9.88, 31.45], [-7.4, 8.43, 29.1], [-9.01, 11.66, 29.52], [-4.7, 7.85, 29.09], [-0.01, 8.29, 45.1], [1.36, 5.56, 45.1], [-1.3, 5.93, 45.04], [-0.57, 4.47, 42.82], [-2.03, 7.4, 42.82], [-7.72, 13.87, 42.92], [-0.08, 8.43, 40.55], [1.42, 5.42, 40.55], [-1.3, 5.93, 40.55], [-0.57, 4.46, 38.25], [-2.03, 7.41, 38.25], [-7.72, 13.87, 38.25], [-0.08, 8.43, 35.95], [1.42, 5.42, 35.96], [-1.3, 5.93, 35.96], [-0.57, 4.46, 33.66], [-2.03, 7.41, 33.66], [-7.72, 13.87, 33.66], [-0.1, 8.49, 31.28], [1.37, 5.54, 31.52], [-1.33, 5.98, 31.36], [-0.48, 4.39, 29.21], [-2.02, 7.47, 28.96], [-7.77, 13.96, 29.54], [-2.97, 14.25, 45.1], [-1.6, 11.52, 45.1], [-4.26, 11.89, 45.04], [-3.54, 10.42, 42.82], [-4.99, 13.35, 42.82], [-0.81, 9.9, 42.92], [-3.04, 14.39, 40.55], [-1.54, 11.38, 40.55], [-4.27, 11.89, 40.55], [-3.54, 10.42, 38.25], [-5.0, 13.36, 38.25], [-0.81, 9.9, 38.25], [-3.04, 14.39, 35.95], [-1.54, 11.38, 35.96], [-4.27, 11.89, 35.96], [-3.54, 10.42, 33.66], [-5.0, 13.36, 33.66], [-0.81, 9.9, 33.66], [-3.06, 14.36, 31.32], [-1.52, 11.38, 31.28], [-4.23, 11.86, 31.38], [-3.52, 10.25, 29.14], [-5.18, 13.45, 29.09], [-0.78, 9.99, 28.82], [3.95, 10.28, 45.1], [-4.56, 17.47, 45.1], [2.66, 7.92, 45.04], [-6.5, 16.38, 42.82], [1.92, 9.38, 42.82], [-3.77, 15.86, 42.92], [3.87, 10.42, 40.55], [-4.5, 17.33, 40.55], [2.65, 7.92, 40.55], [-6.5, 16.37, 38.25], [1.92, 9.39, 38.25], [-3.77, 15.86, 38.25], [3.87, 10.42, 35.95], [-4.5, 17.33, 35.96], [2.65, 7.92, 35.96], [-6.5, 16.37, 33.66], [1.92, 9.39, 33.66], [-3.77, 15.86, 33.66], [3.84, 10.38, 31.34], [-4.51, 17.34, 31.33], [2.62, 7.98, 31.35], [-6.48, 16.24, 29.15], [1.91, 9.42, 28.94], [-3.74, 15.89, 29.03], [-3.96, 6.31, 45.1], [-2.59, 3.58, 45.1], [-0.31, 13.87, 45.04], [0.41, 12.41, 42.82], [-1.04, 15.34, 42.82], [-1.8, 1.96, 42.92], [-4.03, 6.45, 40.55], [-2.53, 3.44, 40.55], [-0.32, 13.87, 40.55], [0.41, 12.4, 38.25], [-1.04, 15.35, 38.25], [-1.8, 1.96, 38.25], [-4.03, 6.45, 35.95], [-2.53, 3.44, 35.96], [-0.32, 13.87, 35.96], [0.41, 12.4, 33.66], [-1.04, 15.35, 33.66], [-1.8, 1.96, 33.66], [-4.01, 6.46, 31.36], [-2.53, 3.44, 31.33], [-0.3, 13.86, 31.34], [0.48, 12.45, 28.99], [-1.08, 15.46, 29.19], [-1.79, 1.94, 28.9]], "relaxed_positions_A": [[-6.17, 6.53, 6.74], [-8.64, 9.69, 7.61], [-3.7, 16.36, 8.66], [-1.23, 11.02, 9.05], [-1.24, 14.13, 9.62], [-6.17, 8.26, 10.67], [-3.7, 11.61, 11.23], [-3.7, 15.59, 12.02], [-8.64, 8.75, 12.97], [-1.23, 13.71, 12.98], [-1.23, 10.62, 13.85], [-6.17, 6.66, 14.8], [-3.7, 13.19, 15.27], [-8.64, 9.23, 16.22], [-3.7, 16.06, 17.09], [-1.23, 11.1, 17.11], [-1.23, 14.19, 17.97], [-6.17, 8.23, 18.92], [-3.7, 11.62, 19.39], [-3.7, 15.58, 20.34], [-8.64, 8.75, 21.21], [-1.23, 13.71, 21.23], [-1.25, 10.64, 22.22], [-6.14, 6.56, 23.07], [-3.72, 13.33, 23.52], [-8.53, 8.97, 24.39], [-3.75, 15.89, 25.9], [-1.26, 11.01, 25.69], [-0.78, 14.08, 26.71], [-3.84, 12.09, 27.09], [-6.17, 16.46, 6.74], [1.24, 9.69, 7.61], [1.24, 6.43, 8.66], [-6.17, 11.02, 9.05], [-6.18, 14.13, 9.62], [3.71, 8.26, 10.67], [-8.64, 11.61, 11.23], [1.23, 5.66, 12.02], [1.23, 8.75, 12.97], [-6.17, 13.71, 12.98], [-6.17, 10.62, 13.85], [-6.17, 16.58, 14.8], [1.23, 3.27, 15.27], [1.23, 9.23, 16.22], [1.23, 6.14, 17.09], [-6.17, 11.1, 17.11], [-6.17, 14.19, 17.97], [3.7, 8.23, 18.92], [-8.64, 11.62, 19.39], [1.23, 5.65, 20.34], [1.23, 8.75, 21.21], [-6.17, 13.71, 21.23], [-6.16, 10.62, 21.96], [-6.21, 16.65, 22.87], [1.11, 3.27, 23.61], [1.25, 9.46, 24.6], [1.38, 6.31, 25.03], [-6.14, 11.36, 25.03], [-6.42, 14.3, 26.21], [-8.0, 10.52, 27.34], [-1.23, 6.53, 6.74], [-3.7, 9.69, 7.61], [-3.7, 6.43, 8.66], [3.71, 11.02, 9.05], [-1.24, 4.21, 9.62], [-1.23, 8.26, 10.67], [1.24, 11.61, 11.23], [-3.7, 5.66, 12.02], [-3.7, 8.75, 12.97], [-1.23, 3.78, 12.98], [3.7, 10.62, 13.85], [-1.23, 6.66, 14.8], [1.23, 13.19, 15.27], [-3.7, 9.23, 16.22], [-3.7, 6.14, 17.09], [3.7, 11.1, 17.11], [-1.23, 4.27, 17.97], [-1.23, 8.23, 18.92], [1.23, 11.62, 19.39], [-3.7, 5.65, 20.34], [-3.7, 8.75, 21.21], [-1.23, 3.78, 21.23], [3.72, 10.62, 22.2], [-1.23, 6.74, 22.98], [1.41, 13.25, 23.64], [-3.74, 9.22, 24.6], [-3.78, 6.14, 25.17], [-0.95, 1.11, 25.75], [-1.16, 5.72, 26.84], [3.53, 8.03, 26.93], [-6.92, 12.26, 45.12], [-5.56, 9.53, 45.12], [-8.21, 9.9, 45.06], [-7.49, 8.44, 42.84], [-8.95, 11.37, 42.84], [-4.76, 7.92, 42.94], [-7.0, 12.4, 40.57], [-5.49, 9.39, 40.57], [-8.22, 9.9, 40.57], [-7.49, 8.43, 38.27], [-8.95, 11.38, 38.27], [-4.76, 7.92, 38.27], [-7.0, 12.4, 35.97], [-5.49, 9.39, 35.97], [-8.22, 9.9, 35.97], [-7.49, 8.43, 33.67], [-8.95, 11.38, 33.68], [-4.76, 7.92, 33.68], [-6.93, 12.38, 31.5], [-5.49, 9.35, 31.36], [-8.23, 9.87, 31.44], [-7.42, 8.43, 29.09], [-9.03, 11.64, 29.5], [-4.71, 7.84, 29.03], [-0.01, 8.29, 45.12], [1.36, 5.56, 45.12], [-1.3, 5.93, 45.06], [-0.58, 4.47, 42.84], [-2.03, 7.4, 42.84], [-7.73, 13.87, 42.94], [-0.08, 8.43, 40.57], [1.42, 5.42, 40.57], [-1.31, 5.93, 40.57], [-0.58, 4.46, 38.27], [-2.04, 7.41, 38.27], [-7.73, 13.87, 38.27], [-0.08, 8.43, 35.97], [1.42, 5.42, 35.97], [-1.31, 5.93, 35.97], [-0.58, 4.46, 33.67], [-2.04, 7.41, 33.68], [-7.73, 13.87, 33.68], [-0.1, 8.49, 31.3], [1.37, 5.53, 31.53], [-1.34, 5.98, 31.35], [-0.5, 4.4, 29.17], [-2.02, 7.48, 28.97], [-7.79, 13.96, 29.52], [-2.97, 14.25, 45.12], [-1.6, 11.52, 45.12], [-4.26, 11.89, 45.06], [-3.54, 10.42, 42.84], [-5.0, 13.35, 42.84], [-0.81, 9.9, 42.94], [-3.05, 14.39, 40.57], [-1.54, 11.38, 40.57], [-4.27, 11.89, 40.57], [-3.54, 10.42, 38.27], [-5.0, 13.36, 38.27], [-0.81, 9.9, 38.27], [-3.05, 14.39, 35.97], [-1.54, 11.38, 35.97], [-4.27, 11.89, 35.97], [-3.54, 10.42, 33.67], [-5.0, 13.36, 33.68], [-0.81, 9.9, 33.68], [-3.06, 14.36, 31.33], [-1.52, 11.38, 31.29], [-4.24, 11.85, 31.36], [-3.55, 10.26, 29.1], [-5.2, 13.43, 29.09], [-0.79, 9.98, 28.76], [3.94, 10.28, 45.12], [-4.57, 17.47, 45.12], [2.65, 7.92, 45.06], [-6.51, 16.38, 42.84], [1.92, 9.38, 42.84], [-3.77, 15.86, 42.94], [3.87, 10.42, 40.57], [-4.51, 17.33, 40.57], [2.64, 7.92, 40.57], [-6.5, 16.37, 38.27], [1.91, 9.39, 38.27], [-3.78, 15.86, 38.27], [3.87, 10.42, 35.97], [-4.51, 17.33, 35.97], [2.64, 7.92, 35.97], [-6.5, 16.37, 33.67], [1.91, 9.39, 33.68], [-3.78, 15.86, 33.68], [3.83, 10.39, 31.35], [-4.52, 17.33, 31.35], [2.61, 7.98, 31.34], [-6.5, 16.24, 29.15], [1.91, 9.4, 28.93], [-3.75, 15.88, 29.02], [-3.96, 6.31, 45.12], [-2.59, 3.58, 45.12], [-0.31, 13.87, 45.06], [0.41, 12.41, 42.84], [-1.05, 15.34, 42.84], [-1.8, 1.96, 42.94], [-4.03, 6.45, 40.57], [-2.53, 3.44, 40.57], [-0.32, 13.87, 40.57], [0.41, 12.4, 38.27], [-1.05, 15.35, 38.27], [-1.8, 1.96, 38.27], [-4.03, 6.45, 35.97], [-2.53, 3.44, 35.97], [-0.32, 13.87, 35.97], [0.41, 12.4, 33.67], [-1.05, 15.35, 33.68], [-1.8, 1.96, 33.68], [-4.02, 6.46, 31.35], [-2.52, 3.44, 31.34], [-0.3, 13.85, 31.32], [0.48, 12.44, 28.97], [-1.09, 15.44, 29.17], [-1.79, 1.94, 28.83]], "largest_force_eV_per_A": 0.06}, "notes_on_the_results": {"warnings": ["The joined cell has rearranged, moving an atom of Br in BaBr₂ by 4.3 Å, and another search could end elsewhere.", "Alone, the slab of BaBr₂ has rearranged, moving an atom of Br by 3.6 Å, much as in the joined cell. Its bare levels are that slab's, and the work is measured against it."]}, "run_times": ["structure search with the learned potential PET-MAD and D3 (210 atoms): 505 s on 16 vCPUs (AMD EPYC).", "r²SCAN+rVV10 potentials and edges of a bulk crystal in our DFT code, 2 runs (3 to 12 atoms): 4 to 6 s each on 16 vCPUs (AMD EPYC).", "HSE06 band edges of a bulk crystal in our DFT code, 2 runs (3 to 12 atoms): 6 to 11 s each on 16 vCPUs (AMD EPYC, Intel Xeon).", "r²SCAN+rVV10 relaxation of a slab in our DFT code, 5 runs (90 to 210 atoms): 63 to 728 s each on 16 vCPUs (Intel Xeon).", "r²SCAN+rVV10 single point of a slab in our DFT code, 5 runs (90 to 210 atoms): 48 to 407 s each on 16 vCPUs (Intel Xeon)."]}